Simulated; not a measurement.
{"formula": "ScPt4Zn3", "space_group": "I4/mmm", "property": "Bader charges", "method": {"name": "r²SCAN, with Bader's analysis of the density", "program": "our DFT code", "known_error": "In our tests on over 100 crystals, our DFT code's and VASP's mean charges of an element differed by 0.01 e in the median, and by about 0.3 e at most, in perchlorates, where our DFT code's match a calculation with all the electrons."}, "notes": ["Sites are numbered by element in the order of the structure's list, and are given only where an element's atoms differ by 0.05 e or more.", "A Bader charge is not an oxidation state: in a salt it's usually smaller, and in an alloy it also counts how the atoms share the space.", "Our own script averages the atoms' charges, and gives any maximum of the density on a bond between two like atoms of a non-metal or metalloid to those atoms.", "Electrons between the atoms, as in an electride, count as an atom's unless the density has a maximum there.", "The values leave out spin–orbit coupling."], "structure": {"cell": {"a": 4.064, "c": 14.406}, "sites": [["Sc", "2a", 0, 0, 0], ["Pt", "8g", 0, 0.5, 0.1297], ["Zn", "2b", 0, 0, 0.5], ["Zn", "4e", 0, 0, 0.2521]], "relaxed_in": "r²SCAN", "starting_structure": "a guess, made by putting other elements into another crystal's structure, and relaxing or resizing it with learned potentials"}, "values": {"mean_charges_e": {"Sc": 1.68, "Pt": -0.85, "Zn": 0.57}, "charges_of_unlike_sites_e": {"Zn1": 0.44, "Zn2": 0.63}, "mean_basin_volumes_Å3": {"Sc": 9.2, "Pt": 19.4, "Zn": 10.7}}, "ground_state": {"method": "r²SCAN", "program": "our DFT code", "energy_above_hull_meV_per_atom": 0, "magnetic_order": "none"}, "run_times": {"this_property": ["Our DFT code, r²SCAN single point with Bader charges (8 atoms, 800 k-points): 27 s on 4 vCPUs (AMD EPYC)."]}}